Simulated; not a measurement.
{"series": "Adsorption of the compounds MCl4 on a free monolayer of MoS₂, with one top S in 16 missing, beyond DFT", "what_changes": "the central atom M", "about": "These values are gathered from the members' own records, and the series may have further members that aren't given here. A pair of members is compared in the methods that have both. The methods disagree on it if two put it in opposite orders, each by more than any stated margin, and it's otherwise too close to tell if one is within that margin. Signs are counted likewise. A percentage is null where the mean size is within the margin. Agreement between methods doesn't show that they're right.", "quantities": [{"quantity": "adsorption energy, in eV", "methods_and_checks": ["Plane-wave PAW DFT, with one adsorbate in a periodic slab's cell. A learned potential proposed the poses, r²SCAN+rVV10 relaxed the best, and the other functionals took its lowest structure, which they relaxed again on metals and left as it was elsewhere, so another form may be lower in them. Each value is for the lowest structure found in which the adsorbate stays whole, counted from the clean slab and the free adsorbate, and is negative for binding. A member that reacted in every start, or in effect in its lowest structure, is missing. Reactions weren't searched for and no barrier was calculated, so a member with no remark on a lower product may be only metastable too. Members can also differ in their cell, as each one's coverage shows, and unlike surfaces in their slab's thickness and in how fully they're ended. The methods beyond DFT are single points on r²SCAN+rVV10's structures. The RPA takes the whole slab and PBEsol's orbitals, and rSE adds renormalised single excitations. A CCSD(T)-corrected value is RPA+rSE's on the slab, or failing that r²SCAN+rVV10's, plus CCSD(T)'s difference from it on a capped cluster."], "members": [{"member": "SiCl4", "note": "0.7 per nm²; no bond to the surface; in r²SCAN+rVV10 its class is unchecked against measurements; in RPA+rSE its class is unchecked against measurements", "RPA+rSE": -0.41, "RPA": -0.37, "r²SCAN+rVV10": -0.43, "rev-vdW-DF2": -0.41, "RPBE-D3": -0.48, "HSE06-D3": -0.68, "ωB97M-V": -0.54}, {"member": "TiCl4", "note": "0.7 per nm²; no bond to the surface; in r²SCAN+rVV10 its class is unchecked against measurements; in RPA+rSE its class is unchecked against measurements", "RPA+rSE": -0.5, "RPA": -0.44, "r²SCAN+rVV10": -0.48, "rev-vdW-DF2": -0.45, "RPBE-D3": -0.54, "HSE06-D3": -0.79, "ωB97M-V": -0.59}, {"member": "HfCl4", "note": "0.7 per nm²; no bond to the surface; in r²SCAN+rVV10 its class is unchecked against measurements; in RPA+rSE its class is unchecked against measurements", "RPA+rSE": -0.53, "RPA": -0.47, "r²SCAN+rVV10": -0.52, "rev-vdW-DF2": -0.48, "RPBE-D3": -0.57, "HSE06-D3": -0.86, "ωB97M-V": -0.65}], "agreement": {"margin": 0.05, "all methods": {"on_each_member's_sign": {"agree": 3, "disagree": 0}, "on_each_pair's_order": {"agree": 1, "disagree": 0, "too_close_to_tell": 2}}, "RPA against RPA+rSE": {"on_each_member's_sign": {"agree": 3, "disagree": 0}, "on_each_pair's_order": {"agree": 2, "disagree": 0, "too_close_to_tell": 1}, "mean_difference": 0.0533, "mean_absolute_difference_as_percent_of_the_mean_size": 11.1, "mean_absolute_difference_in_changes_between_members_as_percent_of_their_mean_size": 16.7}, "r²SCAN+rVV10 against RPA+rSE": {"on_each_member's_sign": {"agree": 3, "disagree": 0}, "on_each_pair's_order": {"agree": 1, "disagree": 0, "too_close_to_tell": 2}, "mean_difference": 0.00333, "mean_absolute_difference_as_percent_of_the_mean_size": 3.5, "mean_absolute_difference_in_changes_between_members_as_percent_of_their_mean_size": 33.3}, "rev-vdW-DF2 against RPA+rSE": {"on_each_member's_sign": {"agree": 3, "disagree": 0}, "on_each_pair's_order": {"agree": 1, "disagree": 0, "too_close_to_tell": 2}, "mean_difference": 0.0333, "mean_absolute_difference_as_percent_of_the_mean_size": 6.9, "mean_absolute_difference_in_changes_between_members_as_percent_of_their_mean_size": 41.7}, "RPBE-D3 against RPA+rSE": {"on_each_member's_sign": {"agree": 3, "disagree": 0}, "on_each_pair's_order": {"agree": 2, "disagree": 0, "too_close_to_tell": 1}, "mean_difference": -0.05, "mean_absolute_difference_as_percent_of_the_mean_size": 10.4, "mean_absolute_difference_in_changes_between_members_as_percent_of_their_mean_size": 25.0}, "HSE06-D3 against RPA+rSE": {"on_each_member's_sign": {"agree": 3, "disagree": 0}, "on_each_pair's_order": {"agree": 2, "disagree": 0, "too_close_to_tell": 1}, "mean_difference": -0.297, "mean_absolute_difference_as_percent_of_the_mean_size": 61.8, "mean_absolute_difference_in_changes_between_members_as_percent_of_their_mean_size": 50.0}, "ωB97M-V against RPA+rSE": {"on_each_member's_sign": {"agree": 3, "disagree": 0}, "on_each_pair's_order": {"agree": 1, "disagree": 0, "too_close_to_tell": 2}, "mean_difference": -0.113, "mean_absolute_difference_as_percent_of_the_mean_size": 23.6, "mean_absolute_difference_in_changes_between_members_as_percent_of_their_mean_size": 33.3}}}]}